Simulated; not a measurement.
{"material": "Fm-3m BaO(100) on Fdd2 Au₂O₃(010)", "family": "junctions of semiconductors and insulators", "design": {"substrate": "Au2O3", "film": "BaO", "fit": 1}, "method": "One abrupt interface between two stoichiometric slabs in vacuum, at 0 K, with the film strained to the substrate. Indices are on the axes of each space group's standard setting. Each crystal was relaxed beforehand in r²SCAN+rVV10 in VASP. The learned potential PET-MAD ranked its faces and endings, and with D3 chose the arrangement, and but for magnetic metals and some other magnets set the film's thinning and inner displacements and each slab's far face, which DFT holds as they are. r²SCAN+rVV10 in our DFT code (PAW, 480 eV, dipole correction) relaxed up to 6 Å on each side of the interface, and the same atoms of each slab alone, for up to three pairs of endings. The values are those of the pair with the highest work of separation less the cost of its two cuts, which is the potential's less what the bare slabs gain in DFT. Band edges are those of the unstrained bulk crystals in HSE06, plus any spin–orbit shift from r²SCAN in VASP, lined up by the atoms' potentials in each slab's middle, and followed to the interface along any field there.", "check_against_measurements": {"summary": "The valence offsets were compared with published measurements on 103 pairs, whatever face was measured, and the conduction offsets on 40, many of them derived from measured gaps. They were 0.91 and 0.93 eV off (root mean square). Half of the valence offsets were within 0.38 eV, but 19 missed by over 1 eV, and the worst by 3.9 eV. Sorted afterwards, those with a face that is said to be made neutral by a partly filled plane, or with a warning of a field, did no better than predicting no change, and those with a gap of over 6 eV were about 1.2 eV off. The work and the dipole are unchecked. About a fifth of the library was added after this comparison: most of its magnets, ordered alloys and semimetals, every crystal of over 24 atoms, and those with Pr, Nd or a noble gas.", "properties": {"valence offset": {"bar": "missed, with a mean error in a change of 0.92 eV, against a bar of 0.35 and 1.76 for predicting no change", "least_change_taken_as_resolved": "0.95 eV"}, "conduction offset": {"bar": "missed, with a mean error in a change of 0.70 eV, against a bar of 0.35 and 1.42 for predicting no change", "least_change_taken_as_resolved": "0.95 eV"}}}, "known_limit": "Our DFT code often warns that a k-mesh, which is shifted off Γ, lacks the crystal's symmetry. For 107 bulk crystals with that warning, the HSE06 gaps were within 0.1 eV of VASP's. Its effect on the slabs is untested.", "warnings": ["Nothing tests how far the two crystals would react in time, or whether this interface could be grown. Other faces, endings or oxygen contents can give very different values."], "caution": "Some of these results are doubtful; see the notes after them.", "substrate": {"formula": "Au2O3", "space_group": "Fdd2", "lattice_lengths_A": [10.542, 12.862, 3.847], "face": "(010)", "cells_in_the_ending": 1, "outer_planes_before_relaxing": "O, Au at 0.5 Å, O at 1.1 Å, Au at 1.6 Å", "on_the_relaxed_bare_face": "each element's outermost atom lies at a depth of 0.0 Å for O and 0.5 Å for Au", "hse06_gap_eV": 2.5, "r2scan_rvv10_gap_without_spin_orbit_coupling_eV": 1.28, "spin_orbit_coupling_included": true, "bare_ionisation_energy_eV": 7.56, "bare_electron_affinity_eV": 5.06}, "film": {"formula": "BaO", "space_group": "Fm-3m", "lattice_lengths_A": [5.516, 5.516, 5.516], "face": "(100)", "cells_in_the_ending": 1, "outer_planes_before_relaxing": "BaO, BaO at 2.8 Å", "on_the_relaxed_bare_face": "each element's outermost atom lies at a depth of 0.0 Å for Ba and 0.1 Å for O", "note": "The lattice lengths are the unstrained crystal's, and the bare levels the strained film's.", "hse06_gap_eV": 3.23, "r2scan_rvv10_gap_without_spin_orbit_coupling_eV": 2.27, "spin_orbit_coupling_included": true, "bare_ionisation_energy_eV": 3.96, "bare_electron_affinity_eV": 0.74}, "fit": "4 cells of BaO(100) on 3 of Au₂O₃(010), with [01-1] along [103], in 60.8 Å² and 161 atoms; the film is strained by +4.6% and −4.5% in the plane and +0.4% along its normal", "values": {"valence_offset_eV": 0.44, "conduction_offset_eV": 1.16, "work_of_separation_J_per_m2": 1.74, "shortest_distance_across_A": 2.04, "interface_dipole_eV": -3.16, "alignment": "staggered (type II), with the lower conduction edge in Au₂O₃ and the higher valence edge in BaO"}, "standard_errors": {}, "definitions": {"valence_offset_eV": "The film's valence edge less the substrate's.", "conduction_offset_eV": "The film's conduction edge less the substrate's.", "work_of_separation_J_per_m2": "The energy to part the interface into two relaxed slabs, with the film still strained.", "shortest_distance_across_A": "The shortest distance between an atom of the substrate and one of the film.", "interface_dipole_eV": "How far joining raises the film's levels against the substrate's, from where a common vacuum level puts them."}, "search": ["the learned potential PET-MAD, with D3's dispersion, relaxed 32 placings, and has a work of separation of 1.99 J/m² for this one", "Au₂O₃ ends, before relaxing and in one cell of its face, in O, Au at 0.5 Å, O at 1.1 Å, Au at 1.6 Å", "BaO ends, before relaxing and in one cell of its face, in BaO, BaO at 2.8 Å"], "other_endings": [], "bonding": "shortest distance across 2.04 Å (O–Au, the film's atom first); contacts within 1.17 times their covalent radii and 0.7 Å of both atoms' shortest: O–Au 3.3 per nm² at 2.04 Å, Ba–O 14.8 per nm² at 2.68–2.98 Å, Ba–Au 3.3 per nm² at 3.05–3.38 Å", "structure": {"cell_A": [[-5.77, -5.271, 0.0], [5.77, -5.271, 0.0], [0.0, 0.0, 53.76]], "symbols": "O Au O Au O O Au O Au O O Au O Au O O Au O Au O O Au O Au O O Au O Au O O Au O Au O O Au O Au O O Au O Au O O Au O Au O O Au O Au O O Au O Au O O Au O Au O O Au O Au O O Au O Au O O Au O Au O O Au O Au O O Au O Au O O Au O Au O O Au O Au O O Au O Au O Ba O Ba O Ba O Ba O Ba O Ba O Ba O Ba O Ba O Ba O Ba O Ba O Ba O Ba O Ba O Ba O Ba O Ba O Ba O Ba O Ba O Ba O Ba O Ba O Ba O Ba O Ba O Ba O", "substrate_atoms": 105, "positions_from_the_learned_potential_A": [[-2.75, -2.61, 6.81], [-1.36, -3.88, 7.32], [-0.0, -5.28, 7.59], [2.69, -6.69, 8.33], [-0.6, -2.82, 8.95], [2.38, -5.45, 9.96], [-0.05, -4.04, 10.45], [-2.64, -2.64, 11.04], [-0.03, -1.23, 11.61], [0.48, -5.08, 12.08], [-0.48, -2.44, 13.18], [0.94, -3.87, 13.65], [-1.66, -5.27, 14.24], [-0.98, -1.4, 14.83], [-2.4, -2.83, 15.3], [4.33, -5.46, 16.4], [-1.94, -4.04, 16.87], [-0.7, -2.64, 17.46], [3.83, -6.51, 18.04], [-1.44, -5.08, 18.51], [-2.4, -2.44, 19.61], [-0.98, -3.87, 20.08], [0.26, -5.27, 20.67], [2.86, -6.67, 21.26], [-0.48, -2.83, 21.73], [2.41, -5.46, 22.83], [-0.02, -4.05, 23.28], [-2.62, -2.65, 23.9], [-0.01, -1.27, 24.46], [0.47, -5.13, 24.89], [-0.51, -2.56, 25.91], [0.85, -3.96, 26.49], [-2.01, -5.31, 27.57], [-1.28, -1.26, 27.51], [-2.49, -2.74, 28.14], [1.09, -2.61, 6.81], [2.49, -3.88, 7.32], [3.84, -5.28, 7.59], [0.76, -1.42, 8.33], [-2.52, -8.09, 8.95], [-5.31, -5.45, 9.96], [3.8, -4.04, 10.45], [1.21, -2.64, 11.04], [-1.95, -6.51, 11.61], [4.33, -5.08, 12.08], [-2.4, -7.71, 13.18], [-0.98, -9.14, 13.65], [2.18, -5.27, 14.24], [-2.91, -6.67, 14.83], [1.44, -2.83, 15.3], [-3.36, -5.46, 16.4], [1.9, -4.04, 16.87], [-2.62, -7.91, 17.46], [-3.87, -6.51, 18.04], [2.41, -5.08, 18.51], [1.44, -2.44, 19.61], [2.86, -3.87, 20.08], [4.11, -5.27, 20.67], [0.94, -1.4, 21.26], [-2.4, -8.1, 21.73], [-5.29, -5.46, 22.83], [3.82, -4.02, 23.32], [1.23, -2.65, 23.84], [-2.0, -6.47, 24.5], [4.34, -5.05, 24.98], [-2.54, -7.63, 26.06], [-1.06, -9.02, 26.57], [2.18, -5.28, 27.26], [-3.26, -6.84, 27.81], [1.13, -2.95, 28.12], [-0.83, -7.88, 6.81], [0.56, -9.15, 7.32], [-3.85, -5.28, 7.59], [-1.16, -6.69, 8.33], [1.33, -8.09, 8.95], [-1.47, -5.45, 9.96], [-3.89, -4.04, 10.45], [-0.72, -7.91, 11.04], [1.9, -6.51, 11.61], [-3.36, -5.08, 12.08], [1.44, -7.71, 13.18], [-2.91, -3.87, 13.65], [-5.51, -5.27, 14.24], [0.94, -6.67, 14.83], [-0.48, -8.1, 15.3], [0.48, -5.46, 16.4], [-0.02, -9.31, 16.87], [1.22, -7.91, 17.46], [-0.02, -6.51, 18.04], [-5.29, -5.08, 18.51], [-0.48, -7.71, 19.61], [0.94, -9.14, 20.08], [-3.59, -5.27, 20.67], [-0.98, -6.67, 21.26], [1.44, -8.1, 21.73], [-1.44, -5.46, 22.83], [-3.88, -4.03, 23.31], [-0.75, -7.87, 23.94], [1.89, -6.52, 24.45], [-3.42, -5.07, 24.98], [1.38, -7.68, 26.0], [-3.0, -3.87, 26.6], [-5.63, -5.16, 27.21], [0.95, -6.73, 27.78], [-0.57, -7.99, 28.22], [-0.96, -1.48, 46.95], [-0.97, -9.4, 46.8], [-0.95, -9.39, 44.21], [-0.99, -1.48, 44.28], [-0.96, -1.48, 41.42], [-0.96, -9.39, 41.42], [-0.96, -9.39, 38.65], [-0.96, -1.48, 38.65], [-0.96, -1.48, 35.88], [-0.96, -9.39, 35.88], [-1.08, -9.38, 33.09], [-0.99, -1.63, 33.34], [-4.4, -4.03, 29.66], [4.98, -4.97, 30.7], [-3.85, -4.12, 46.95], [1.92, -6.76, 46.8], [1.93, -6.75, 44.21], [-3.88, -4.11, 44.28], [-3.85, -4.11, 41.42], [1.92, -6.75, 41.42], [1.92, -6.75, 38.65], [-3.85, -4.11, 38.65], [-3.85, -4.11, 35.88], [1.92, -6.75, 35.88], [2.29, -7.12, 32.67], [-4.3, -4.04, 33.43], [-0.51, -2.09, 30.28], [1.17, -6.33, 29.74], [1.92, -4.12, 46.95], [-3.86, -6.76, 46.8], [-3.84, -6.75, 44.21], [1.89, -4.11, 44.28], [1.92, -4.11, 41.42], [-3.85, -6.75, 41.42], [-3.85, -6.75, 38.65], [1.92, -4.11, 38.65], [1.92, -4.11, 35.88], [-3.85, -6.75, 35.88], [-3.86, -6.51, 32.94], [1.84, -4.04, 32.54], [-1.24, -5.96, 30.29], [-3.67, -6.57, 29.77], [-0.96, -6.75, 46.95], [-0.97, -4.12, 46.8], [-0.95, -4.11, 44.21], [-0.99, -6.75, 44.28], [-0.96, -6.75, 41.42], [-0.96, -4.11, 41.42], [-0.96, -4.11, 38.65], [-0.96, -6.75, 38.65], [-0.96, -6.75, 35.88], [-0.96, -4.11, 35.88], [-0.63, -4.2, 33.25], [-1.32, -6.71, 33.0], [2.77, -4.27, 29.82], [-2.15, -3.78, 31.16]], "relaxed_positions_A": [[-2.75, -2.61, 6.81], [-1.36, -3.88, 7.32], [-0.0, -5.28, 7.59], [2.69, -6.69, 8.33], [-0.6, -2.82, 8.95], [2.38, -5.45, 9.96], [-0.05, -4.04, 10.45], [-2.64, -2.64, 11.04], [-0.03, -1.23, 11.61], [0.48, -5.08, 12.08], [-0.48, -2.44, 13.18], [0.94, -3.87, 13.65], [-1.66, -5.27, 14.24], [-0.98, -1.4, 14.83], [-2.4, -2.83, 15.3], [4.33, -5.46, 16.4], [-1.94, -4.04, 16.87], [-0.7, -2.64, 17.46], [3.83, -6.51, 18.04], [-1.44, -5.08, 18.51], [-2.4, -2.44, 19.61], [-0.98, -3.87, 20.08], [0.26, -5.27, 20.67], [2.86, -6.67, 21.26], [-0.48, -2.83, 21.73], [2.41, -5.46, 22.83], [-0.02, -4.05, 23.28], [-2.63, -2.65, 23.9], [-0.03, -1.25, 24.45], [0.48, -5.12, 24.9], [-0.52, -2.55, 25.91], [0.84, -3.96, 26.5], [-2.0, -5.33, 27.56], [-1.23, -1.28, 27.46], [-2.42, -2.74, 28.12], [1.09, -2.61, 6.81], [2.49, -3.88, 7.32], [3.84, -5.28, 7.59], [0.76, -1.42, 8.33], [-2.52, -8.09, 8.95], [-5.31, -5.45, 9.96], [3.8, -4.04, 10.45], [1.21, -2.64, 11.04], [-1.95, -6.51, 11.61], [4.33, -5.08, 12.08], [-2.4, -7.71, 13.18], [-0.98, -9.14, 13.65], [2.18, -5.27, 14.24], [-2.91, -6.67, 14.83], [1.44, -2.83, 15.3], [-3.36, -5.46, 16.4], [1.9, -4.04, 16.87], [-2.62, -7.91, 17.46], [-3.87, -6.51, 18.04], [2.41, -5.08, 18.51], [1.44, -2.44, 19.61], [2.86, -3.87, 20.08], [4.11, -5.27, 20.67], [0.94, -1.4, 21.26], [-2.4, -8.1, 21.73], [-5.29, -5.46, 22.83], [3.81, -4.02, 23.31], [1.21, -2.64, 23.84], [-2.01, -6.47, 24.49], [4.34, -5.03, 24.96], [-2.54, -7.62, 26.05], [-1.07, -9.0, 26.55], [2.19, -5.26, 27.26], [-3.28, -6.84, 27.8], [1.08, -2.94, 28.13], [-0.83, -7.88, 6.81], [0.56, -9.15, 7.32], [-3.85, -5.28, 7.59], [-1.16, -6.69, 8.33], [1.33, -8.09, 8.95], [-1.47, -5.45, 9.96], [-3.89, -4.04, 10.45], [-0.72, -7.91, 11.04], [1.9, -6.51, 11.61], [-3.36, -5.08, 12.08], [1.44, -7.71, 13.18], [-2.91, -3.87, 13.65], [-5.51, -5.27, 14.24], [0.94, -6.67, 14.83], [-0.48, -8.1, 15.3], [0.48, -5.46, 16.4], [-0.02, -9.31, 16.87], [1.22, -7.91, 17.46], [-0.02, -6.51, 18.04], [-5.29, -5.08, 18.51], [-0.48, -7.71, 19.61], [0.94, -9.14, 20.08], [-3.59, -5.27, 20.67], [-0.98, -6.67, 21.26], [1.44, -8.1, 21.73], [-1.44, -5.46, 22.83], [-3.89, -4.03, 23.32], [-0.76, -7.87, 23.92], [1.9, -6.51, 24.45], [-3.41, -5.07, 24.99], [1.4, -7.67, 25.99], [-2.99, -3.87, 26.59], [-5.62, -5.14, 27.15], [0.97, -6.74, 27.78], [-0.56, -7.99, 28.21], [-0.96, -1.52, 46.84], [-0.96, -9.43, 46.69], [-0.95, -9.42, 44.09], [-0.99, -1.52, 44.16], [-0.96, -1.52, 41.31], [-0.96, -9.42, 41.31], [-0.96, -9.42, 38.54], [-0.96, -1.52, 38.54], [-0.96, -1.52, 35.77], [-0.96, -9.42, 35.77], [-1.09, -9.43, 33.0], [-0.93, -1.65, 33.16], [-4.43, -4.05, 29.65], [4.89, -5.03, 30.55], [-3.84, -4.16, 46.84], [1.92, -6.8, 46.69], [1.94, -6.79, 44.09], [-3.87, -4.15, 44.16], [-3.84, -4.15, 41.31], [1.93, -6.79, 41.31], [1.93, -6.79, 38.54], [-3.84, -4.15, 38.54], [-3.84, -4.15, 35.77], [1.93, -6.79, 35.77], [2.22, -7.13, 32.58], [-4.34, -4.08, 33.31], [-0.54, -2.16, 30.3], [1.2, -6.37, 29.77], [1.93, -4.16, 46.84], [-3.85, -6.8, 46.69], [-3.83, -6.79, 44.09], [1.9, -4.15, 44.16], [1.93, -4.15, 41.31], [-3.84, -6.79, 41.31], [-3.84, -6.79, 38.54], [1.93, -4.15, 38.54], [1.93, -4.15, 35.77], [-3.84, -6.79, 35.77], [-3.83, -6.54, 32.85], [1.85, -4.04, 32.52], [-1.25, -5.99, 30.19], [-3.71, -6.57, 29.78], [-0.96, -6.79, 46.84], [-0.96, -4.16, 46.69], [-0.95, -4.15, 44.09], [-0.99, -6.79, 44.16], [-0.96, -6.79, 41.31], [-0.96, -4.15, 41.31], [-0.96, -4.15, 38.54], [-0.96, -6.79, 38.54], [-0.96, -6.79, 35.77], [-0.96, -4.15, 35.77], [-0.64, -4.23, 33.16], [-1.22, -6.77, 32.9], [2.66, -4.24, 29.85], [-2.2, -3.84, 31.13]], "largest_force_eV_per_A": 0.058}, "notes_on_the_results": {"warnings": ["Alone, the slab of Au₂O₃ has states deep in its gap, as a face that isn't fully reconstructed does. Its bare levels, the dipole and the work may therefore be far from a real surface's, and so may the line-up where the crystals hardly bond.", "The slab of BaO carries a field, by which its levels are put 0.23 eV higher at the interface than in its middle. The values are less sure for that.", "The joined cell has next to no gap in r²SCAN, so the offsets depend on how the states there are filled.", "The joined cell has rearranged, moving an atom of O in BaO by 1.6 Å, and another search could end elsewhere."]}, "run_times": ["structure search with the learned potential PET-MAD and D3 (161 atoms): 410 s on 16 vCPUs (AMD EPYC).", "r²SCAN+rVV10 potentials and edges of a bulk crystal in our DFT code, 2 runs (2 to 10 atoms): 4 to 10 s each on 16 vCPUs (AMD EPYC).", "HSE06 band edges of a bulk crystal in our DFT code, 2 runs (2 to 10 atoms): 5 to 13 s each on 16 vCPUs (AMD EPYC).", "r²SCAN+rVV10 relaxation of a slab in our DFT code, 3 runs (56 to 161 atoms): 54 to 590 s each on 16 vCPUs (AMD EPYC, Intel Xeon).", "r²SCAN+rVV10 single point of a slab in our DFT code, 3 runs (56 to 161 atoms): 42 to 653 s each on 16 vCPUs (AMD EPYC, Intel Xeon)."]}